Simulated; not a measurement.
{"subject": "Segregation of Au to the Σ11 (113)[1-10] symmetric tilt boundary of Cu (fcc)", "series": ["Guests at the Σ11 (113)[1-10] symmetric tilt boundary of Cu (fcc), in which the guest changes", "Au at the grain boundaries of Cu (fcc), in which the boundary changes", "Au at the Σ11 (113)[1-10] symmetric tilt boundary of fcc metals, in which the host changes"], "method": "Plane-wave PAW r²SCAN, at a cutoff of 450 eV, with no spin–orbit coupling, zero-point energy or entropy. The periodic cell has 176 sites and one guest for every 0.85 nm² of the boundary, 9.8 Å from its images. Its size is fixed, and its second boundary, whose atoms are held, is 12.0 Å away. The learned potential PET-MAD proposed forms at the boundary from 19 starts. r²SCAN relaxed 4 of those forms, mostly the likeliest to be lowest. The perfect crystal, in a cell of 108 sites, was searched likewise. The starts had the guest both on sites and in holes, and an atom that it replaces goes to the perfect crystal. A guest beside a vacancy wasn't tried, and a large one may lie lower there. Relaxations ran to 0.015 eV/Å, looser than the program's default, on 4 k-points with a Gaussian smearing of 0.25 eV. Each energy is a single point on 30 k-points, at a smearing of 0.15 eV, with a search for lower electronic states, extrapolated to no smearing. In those the program solves a few k-points and interpolates to the rest, which isn't its default, and the search's trials take a coarser mesh. The other cells' meshes are about as dense. The other methods are such single points on r²SCAN's lowest structures, scaled to their own volume of Cu: PBEsol (360 eV, lengths × 0.9964) and RPBE (360 eV, lengths × 1.0269). Neighbours are an element's atoms up to 1.25 times as far as its nearest. A segregation energy is a form's energy less that of the guest's lowest form in the perfect crystal, so a negative one means that the boundary binds it. Whether the guest would dissolve or precipitate isn't tested.", "known_errors": "In our tests on 14 cases in metals, twice the area moved the lowest segregation energy by 0.04 eV on average (6% of the mean size, and at most 0.20 eV), and the change in the work of separation by 0.05 eV on average (5% of the mean size, and at most 0.39 eV). Harder searches on other potentials found a form over 0.05 eV lower, in the bulk or at the boundary, in none of 40 random cases, and on the faces in 1 of 40.", "lab_check": "This sort missed its lab check, of segregation energies in metals. Differences between guests' enthalpies in one metal were off by 0.43 eV, or 139% of their measured size. The median of three of our higher-energy boundaries stood for a polycrystal. Ours is the lowest site's energy at 0 K, while a measurement is made hot, and averages over many sites.", "clean_boundary": {"method": "r²SCAN", "crystal": "fcc", "sigma": 11, "disorientation_deg": 50.48, "energy_J_m2": 0.348, "excess_volume_A": 0.14, "work_of_separation_J_m2": 3.36, "roomiest_hole_radius_A": 1.92, "roomiest_hole_radius_in_the_bulk_A": 1.79, "repeat_in_coincidence_cells": 1, "found_by": "A search of 2,376 trials on interatomic potentials, ranked by the learned PET-MAD, varied the grains' slide, the boundary's number of atoms and its repeat, at the crystal's composition. r²SCAN relaxed the lowest candidates, and this is the lowest of those that ended soundly, or the simplest that ties with it."}, "in_the_perfect_crystal": [{"form": "in place of Cu", "r²SCAN": {"site_without_the_guest": {"neighbours": "12 Cu at a mean 2.53 Å", "Voronoi_volume_A3": 11.4}, "guest_to_neighbours_A": {"Cu": [2.6, 2.6, 2.6, 2.6, 2.6, 2.6, 2.6, 2.6, 2.6, 2.6, 2.6, 2.6]}, "guest_Voronoi_volume_A3": 12.4, "largest_move_of_the_host_A": 0.07, "guest_Bader_charge_e": -0.59}}], "at_the_boundary": [{"form": "in place of Cu, on the plane (the roomiest site)", "such_places_per_nm2": 9.43, "r²SCAN": {"site_without_the_guest": {"neighbours": "12 Cu at a mean 2.57 Å", "Voronoi_volume_A3": 12.1}, "guest_to_neighbours_A": {"Cu": [2.6, 2.6, 2.62, 2.62, 2.62, 2.62, 2.63, 2.63, 2.65, 2.66, 2.66, 2.66]}, "guest_Voronoi_volume_A3": 13.1, "largest_move_of_the_host_A": 0.11, "guest_Bader_charge_e": -0.56, "segregation_energy_eV": -0.26}}, {"form": "in place of Cu, 1.2 Å from the plane", "such_places_per_nm2": 18.87, "r²SCAN": {"site_without_the_guest": {"neighbours": "11 Cu at a mean 2.52 Å", "Voronoi_volume_A3": 11.8}, "guest_to_neighbours_A": {"Cu": [2.47, 2.59, 2.59, 2.59, 2.6, 2.6, 2.6, 2.6, 2.62, 2.65, 2.66]}, "guest_Voronoi_volume_A3": 12.9, "largest_move_of_the_host_A": 0.14, "guest_Bader_charge_e": -0.56, "segregation_energy_eV": -0.12}}, {"form": "in place of Cu, 2.2 Å from the plane", "such_places_per_nm2": 18.87, "r²SCAN": {"site_without_the_guest": {"neighbours": "12 Cu at a mean 2.53 Å", "Voronoi_volume_A3": 11.5}, "guest_to_neighbours_A": {"Cu": [2.57, 2.58, 2.59, 2.59, 2.59, 2.62, 2.62, 2.62, 2.62, 2.62, 2.62, 2.62]}, "guest_Voronoi_volume_A3": 12.5, "largest_move_of_the_host_A": 0.11, "guest_Bader_charge_e": -0.59, "segregation_energy_eV": -0.07}}, {"form": "in place of Cu, 3.3 Å from the plane (the tightest site)", "such_places_per_nm2": 18.87, "r²SCAN": {"site_without_the_guest": {"neighbours": "12 Cu at a mean 2.52 Å", "Voronoi_volume_A3": 11.4}, "guest_to_neighbours_A": {"Cu": [2.58, 2.58, 2.59, 2.59, 2.59, 2.59, 2.59, 2.6, 2.6, 2.61, 2.61, 2.61]}, "guest_Voronoi_volume_A3": 12.4, "largest_move_of_the_host_A": 0.1, "guest_Bader_charge_e": -0.58, "segregation_energy_eV": 0.01}}], "lowest_form": {"segregation_energy_eV": {"r²SCAN": -0.26, "PBEsol": -0.26, "RPBE": -0.2}, "agreement": "The methods agree on the sign. In r²SCAN, PBEsol and RPBE the boundary binds the guest. They span 0.06 eV, or 23% of the largest."}, "cohesion": {"method": "The cell is parted at the weakest cut that was found for the clean boundary (others may be as weak) by 13 Å of vacuum, with a dipole correction, and relaxed. The change in the work of separation is the guest's energy on the faces less that in its lowest form at the boundary (Rice and Wang's measure), so a positive one strengthens it and a negative one embrittles it. This is ideal brittle parting, with no plasticity, and it matters only as far as the guest gathers there. r²SCAN relaxed 3 of the potential's forms on the faces.", "lab_check": "This sort passed its lab check, of the sign of a guest's effect on cohesion in metals. Most of those measurements are loose, and the size of the change is unchecked.", "with_the_guest_in_its_lowest_form_on_or_just_under_either_face": {"form": "in place of Cu, 0.2 Å beyond the outermost plane of a face", "r²SCAN": {"site_without_the_guest": {"neighbours": "7 Cu at a mean 2.48 Å"}, "guest_to_neighbours_A": {"Cu": [2.58, 2.59, 2.59, 2.61, 2.61, 2.64, 2.65]}, "largest_move_of_the_host_A": 0.09, "guest_Bader_charge_e": -0.47, "change_in_work_function_eV": 0.07, "segregation_energy_eV": -0.65}, "change_in_work_of_separation_eV_per_guest": {"r²SCAN": -0.38, "PBEsol": -0.31, "RPBE": -0.35}, "at_this_coverage": {"r²SCAN": {"J_m2": -0.07, "percent_of_the_clean_work": -2.1}}, "agreement": "The methods agree on the sign. In r²SCAN, PBEsol and RPBE it lowers the work of separation of the boundary. They span 0.07 eV, or 18% of the largest."}, "with_the_guest_left_where_that_cut_finds_it": "the same form"}, "structure": {"about": "The lowest form at the boundary, relaxed in r²SCAN, in Å, from the guest outwards. The boundary is normal to z.", "cell": [[5.057, -8.386, 0.0], [5.057, 8.386, 0.0], [0.0, 0.0, 24.006]], "atoms": "Au 0.00 0.00 0.00; Cu 2.60 0.02 0.00; Cu -2.60 0.02 0.00; Cu -0.01 -2.31 -1.22; Cu -0.01 -2.31 1.22; Cu 1.28 -0.34 -2.26; Cu 1.28 -0.34 2.26; Cu -1.30 -0.34 2.26; Cu -1.30 -0.34 -2.26; Cu 1.28 1.98 -1.21; Cu 1.29 1.98 1.21; Cu -1.30 1.98 1.21; Cu -1.31 1.98 -1.21; Cu 2.52 -2.25 -1.20; Cu 2.53 -2.25 1.20; Cu -2.54 -2.25 1.20; Cu -2.54 -2.25 -1.20; Cu -0.01 1.58 3.33; Cu -0.02 1.57 -3.33; Cu 1.26 -4.18 0.00; Cu -1.27 -4.18 0.00; Cu 3.79 -0.33 -2.22; Cu 3.79 -0.33 2.22; Cu 1.26 4.23 0.00; Cu -1.27 4.23 0.00; Cu -3.81 -0.33 2.22; Cu -3.81 -0.33 -2.22; Cu 3.79 1.94 -1.20; Cu 3.80 1.94 1.20; Cu 1.25 -2.63 -3.35; Cu 1.26 -2.63 3.35; Cu -3.81 1.94 1.20; Cu -1.28 -2.63 3.35; Cu -3.81 1.94 -1.20; Cu -1.28 -2.63 -3.35; Cu -0.02 -0.71 4.40; Cu -0.02 -0.71 -4.40; Cu -0.01 3.87 2.21; Cu -0.01 3.87 -2.21; Cu 2.52 1.58 -3.34; Cu 2.53 1.58 3.34; Cu -2.55 1.58 3.34; Cu -2.55 1.58 -3.34; Cu -0.01 -4.54 2.22; Cu -0.01 -4.54 -2.22; Cu 2.52 -0.71 -4.40; Cu 2.52 -0.71 4.40; Cu 2.52 3.87 -2.21; Cu 2.53 3.87 2.21; Cu -2.55 -0.71 4.39; Cu -2.55 -0.71 -4.40; Cu -2.54 3.87 2.21; Cu -2.55 3.87 -2.21; Cu 1.25 3.49 -4.38; Cu 1.25 3.49 4.38; Cu -1.28 3.49 4.38; Cu -1.28 3.49 -4.38; Cu 1.24 1.19 -5.48; Cu 1.25 1.19 5.48; Cu -1.28 1.19 5.48; Cu -1.29 1.19 -5.48; Cu -0.02 -3.00 -5.49; Cu -0.02 -3.00 5.49; Cu -0.01 6.14 -1.20; Cu -0.01 6.14 1.20; Cu 1.25 -4.90 4.39; Cu 1.25 -4.90 -4.39; Cu -1.28 -4.90 4.39; Cu -1.28 -4.90 -4.39; Cu 2.51 -3.00 -5.49; Cu 2.51 -3.00 5.48; Cu 1.24 -1.10 6.54; Cu 1.24 -1.10 -6.54; Cu -2.55 -3.00 5.48; Cu -2.55 -3.00 -5.48; Cu -1.29 -1.10 6.54; Cu -1.29 -1.10 -6.54; Cu 3.77 1.19 -5.49; Cu 3.78 1.19 5.49; Cu 1.25 5.77 -3.34; Cu 1.25 5.77 3.33; Cu -1.27 5.77 3.34; Cu -1.28 5.77 -3.34; Cu -3.81 1.19 5.49; Cu -3.82 1.19 -5.49; Cu -0.02 3.10 6.53; Cu -0.03 3.10 -6.54; Cu -0.01 -6.82 3.34; Cu -0.02 -6.82 -3.34; Cu 3.77 -1.10 6.54; Cu 3.77 -1.10 -6.54; Cu -3.82 -1.10 6.54; Cu 2.50 3.10 6.54; Cu -3.82 -1.10 -6.54; Cu 2.50 3.10 -6.54; Cu -2.55 3.10 6.54; Cu -2.55 3.10 -6.54; Cu -0.03 0.81 7.63; Cu -0.03 0.81 -7.63; Cu -0.02 5.38 5.48; Cu -0.02 5.38 -5.48; Cu 2.50 0.80 7.64; Cu 2.50 0.80 -7.64; Cu -2.55 0.80 7.64; Cu -2.56 0.80 -7.64; Cu 0.00 -8.36 0.00; Cu -0.02 -5.29 6.54; Cu -0.03 -5.29 -6.54; Cu 1.24 -3.39 -7.64; Cu 1.24 -3.39 7.64; Cu -1.29 -3.39 7.64; Cu -1.29 -3.39 -7.64; Cu -0.03 -1.48 8.68; Cu -0.03 -1.48 -8.68; Cu -0.02 7.68 4.39; Cu -0.02 7.68 -4.39; Cu 2.50 -1.48 8.68; Cu 2.50 -1.48 -8.68; Cu -2.56 -1.48 8.68; Cu -2.56 -1.48 -8.68; Cu 1.23 2.71 8.68; Cu 1.23 2.72 -8.68; Cu -1.29 2.71 8.68; Cu -1.29 2.72 -8.68; Cu 1.24 5.00 7.64; Cu 1.23 5.00 -7.64; Cu -1.29 5.00 7.64; Cu -1.29 5.00 -7.64; Cu 1.23 0.42 9.80; Cu 1.23 0.42 -9.80; Cu -1.30 0.42 9.80; Cu -1.30 0.42 -9.80; Cu 1.23 -5.67 8.68; Cu 1.23 -5.67 -8.68; Cu -1.30 -5.67 8.68; Cu -1.30 -5.67 -8.68; Cu -0.03 -3.77 9.80; Cu -0.03 -3.77 -9.80; Cu 3.76 0.42 9.80; Cu 3.76 0.42 -9.80; Cu -3.83 0.42 9.80; Cu -3.83 0.42 -9.80; Cu -0.03 -7.58 7.64; Cu -0.03 -7.58 -7.64; Cu 2.50 -3.77 9.80; Cu 2.50 -3.77 -9.80; Cu -2.56 -3.77 9.80; Cu -2.56 -3.77 -9.80; Cu -0.03 4.62 9.80; Cu -0.03 4.62 -9.80; Cu 1.23 -1.85 10.81; Cu 1.23 -1.85 -10.81; Cu -1.30 -1.85 10.81; Cu -1.30 -1.85 -10.81; Cu -0.04 2.34 10.81; Cu -0.04 2.34 -10.81; Cu -0.03 6.91 8.68; Cu -0.03 6.91 -8.68; Cu 2.49 2.34 10.81; Cu 2.49 2.34 -10.81; Cu -2.56 2.34 10.81; Cu -2.56 2.34 -10.81; Cu 3.76 -1.85 10.81; Cu 3.76 -1.85 -10.81; Cu -3.83 -1.85 10.81; Cu -3.83 -1.85 -10.81; Cu -0.04 0.07 12.00; Cu 2.49 0.07 12.00; Cu -2.56 0.07 12.00; Cu -0.04 -6.04 10.81; Cu -0.04 -6.04 -10.81; Cu 1.23 -4.13 12.00; Cu -1.30 -4.13 12.00; Cu 1.23 4.26 12.00; Cu -1.30 4.26 12.00; Cu -0.04 -8.32 12.00"}, "run_times": ["relaxations with the learned potential PET-MAD, which propose the guest's sites, 3 runs (108 to 176 atoms): 147 to 204 s each on 16 vCPUs (AMD EPYC, Intel Xeon).", "r²SCAN relaxation, 5 runs (108 to 176 atoms): 80 to 348 s each on 8 vCPUs (AMD EPYC).", "r²SCAN single point, with a search for lower electronic states, in the DFT code, 7 runs (108 to 176 atoms): 354 to 3,101 s each on 16 vCPUs (AMD EPYC, Intel Xeon 6975P-C).", "PBEsol stresses of the perfect crystal, for its lattice, in the DFT code (1 atoms): 4 s on 16 vCPUs (AMD EPYC).", "PBEsol single point, with a search for lower electronic states, in the DFT code, 2 runs (108 atoms): 319 to 320 s each on 8 vCPUs (AMD EPYC).", "RPBE stresses of the perfect crystal, for its lattice, in the DFT code (1 atoms): 5 s on 16 vCPUs (AMD EPYC).", "RPBE single point, with a search for lower electronic states, in the DFT code, 2 runs (108 atoms): 384 to 466 s each on 8 vCPUs (AMD EPYC).", "r²SCAN relaxation, 6 runs (176 atoms): 100 to 210 s each on 16 vCPUs (AMD EPYC, AMD EPYC 9755, Intel Xeon 6975P-C).", "PBEsol single point, with a search for lower electronic states, in the DFT code, 2 runs (176 atoms): 30 s each on one H100.", "PBEsol single point, with a search for lower electronic states, in the DFT code (176 atoms): 531 s on 16 vCPUs (AMD EPYC).", "RPBE single point, with a search for lower electronic states, in the DFT code, 2 runs (176 atoms): 30 to 33 s each on one H100.", "RPBE single point, with a search for lower electronic states, in the DFT code (176 atoms): 399 s on 16 vCPUs (AMD EPYC).", "r²SCAN relaxation, 4 runs (176 to 177 atoms): 14 to 18 s each on one H100.", "r²SCAN single point, with a search for lower electronic states, in the DFT code, 2 runs (176 atoms): 79 to 83 s each on one H100.", "PBEsol single point, with a search for lower electronic states, in the DFT code (176 atoms): 33 s on one H200.", "RPBE single point, with a search for lower electronic states, in the DFT code (176 atoms): 33 s on one H200."]}